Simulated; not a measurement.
{"material": "I-4 ZnAl₂Te₄(100) on I-42d CuInSe₂(110)", "family": "junctions of semiconductors and insulators", "design": {"substrate": "CuInSe2", "film": "ZnAl2Te4", "fit": 1}, "method": "One abrupt interface between two stoichiometric slabs in vacuum, at 0 K, with the film strained to the substrate. Indices are on the axes of each space group's standard setting. Each crystal was relaxed beforehand in r²SCAN+rVV10 in VASP. The learned potential PET-MAD ranked its faces and endings, and with D3 chose the arrangement, and but for magnetic metals and some other magnets set the film's thinning and inner displacements and each slab's far face, which DFT holds as they are. r²SCAN+rVV10 in our DFT code (PAW, 480 eV, dipole correction) relaxed up to 6 Å on each side of the interface, and the same atoms of each slab alone, for up to three pairs of endings. The values are those of the pair with the highest work of separation less the cost of its two cuts, which is the potential's less what the bare slabs gain in DFT. Band edges are those of the unstrained bulk crystals in HSE06, plus any spin–orbit shift from r²SCAN in VASP, lined up by the atoms' potentials in each slab's middle, and followed to the interface along any field there.", "check_against_measurements": {"summary": "The valence offsets were compared with published measurements on 103 pairs, whatever face was measured, and the conduction offsets on 40, many of them derived from measured gaps. They were 0.91 and 0.93 eV off (root mean square). Half of the valence offsets were within 0.38 eV, but 19 missed by over 1 eV, and the worst by 3.9 eV. Sorted afterwards, those with a face that is said to be made neutral by a partly filled plane, or with a warning of a field, did no better than predicting no change, and those with a gap of over 6 eV were about 1.2 eV off. The work and the dipole are unchecked. About a fifth of the library was added after this comparison: most of its magnets, ordered alloys and semimetals, every crystal of over 24 atoms, and those with Pr, Nd or a noble gas.", "properties": {"valence offset": {"bar": "missed, with a mean error in a change of 0.92 eV, against a bar of 0.35 and 1.76 for predicting no change", "least_change_taken_as_resolved": "0.95 eV"}, "conduction offset": {"bar": "missed, with a mean error in a change of 0.70 eV, against a bar of 0.35 and 1.42 for predicting no change", "least_change_taken_as_resolved": "0.95 eV"}}}, "known_limit": "Our DFT code often warns that a k-mesh, which is shifted off Γ, lacks the crystal's symmetry. For 107 bulk crystals with that warning, the HSE06 gaps were within 0.1 eV of VASP's. Its effect on the slabs is untested.", "warnings": ["Nothing tests how far the two crystals would react in time, or whether this interface could be grown. Other faces, endings or oxygen contents can give very different values."], "caution": "Some of these results are doubtful; see the notes after them.", "substrate": {"formula": "CuInSe2", "space_group": "I-42d", "lattice_lengths_A": [5.786, 5.786, 11.613], "face": "(110)", "cells_in_the_ending": 1, "outer_planes_before_relaxing": "CuInSe₂, CuInSe₂ at 2.2 Å", "on_the_relaxed_bare_face": "each element's outermost atom lies at a depth of 0.0 Å for Se, 0.9 Å for In and 0.9 Å for Cu", "hse06_gap_eV": 0.74, "r2scan_rvv10_gap_without_spin_orbit_coupling_eV": 0.03, "spin_orbit_coupling_included": true, "bare_ionisation_energy_eV": 5.55, "bare_electron_affinity_eV": 4.81}, "film": {"formula": "ZnAl2Te4", "space_group": "I-4", "lattice_lengths_A": [6.006, 6.006, 11.836], "face": "(100)", "cells_in_the_ending": 1, "outer_planes_before_relaxing": "Te₂, ZnAl₂ at 1.6 Å (the cut goes through a plane of Te₄, and leaves it partly filled, with Te₂)", "on_the_relaxed_bare_face": "each element's outermost atom lies at a depth of 0.0 Å for Te, 1.5 Å for Al and 2.0 Å for Zn", "note": "The lattice lengths are the unstrained crystal's, and the bare levels the strained film's.", "hse06_gap_eV": 2.2, "r2scan_rvv10_gap_without_spin_orbit_coupling_eV": 2.06, "spin_orbit_coupling_included": true, "bare_ionisation_energy_eV": 6.1, "bare_electron_affinity_eV": 3.9}, "fit": "2 cells of ZnAl₂Te₄(100) on 3 of CuInSe₂(110), with [010] along [001], in 142.5 Å² and 216 atoms; the film is strained by +3.7% and −3.3% in the plane and +0.0% along its normal", "values": {"valence_offset_eV": -1.05, "conduction_offset_eV": 0.41, "work_of_separation_J_per_m2": 0.16, "shortest_distance_across_A": 3.07, "interface_dipole_eV": -0.5, "alignment": "straddling (type I), with the lower conduction edge in CuInSe₂ and the higher valence edge in CuInSe₂"}, "standard_errors": {}, "definitions": {"valence_offset_eV": "The film's valence edge less the substrate's.", "conduction_offset_eV": "The film's conduction edge less the substrate's.", "work_of_separation_J_per_m2": "The energy to part the interface into two relaxed slabs, with the film still strained.", "shortest_distance_across_A": "The shortest distance between an atom of the substrate and one of the film.", "interface_dipole_eV": "How far joining raises the film's levels against the substrate's, from where a common vacuum level puts them."}, "search": ["the learned potential PET-MAD, with D3's dispersion, relaxed 32 placings, and has a work of separation of 0.17 J/m² for this one", "CuInSe₂ ends, before relaxing and in one cell of its face, in CuInSe₂, CuInSe₂ at 2.2 Å", "ZnAl₂Te₄ ends, before relaxing and in one cell of its face, in Te₂, ZnAl₂ at 1.6 Å (the cut goes through a plane of Te₄, and leaves it partly filled, with Te₂)"], "other_endings": [], "bonding": "shortest distance across 3.07 Å (Te–In, the film's atom first); contacts within 1.17 times their covalent radii and 0.7 Å of both atoms' shortest: Te–In 0.7 per nm² at 3.07 Å", "structure": {"cell_A": [[-9.493, 6.689, 0.0], [-2.323, -13.378, 0.0], [0.0, 0.0, 56.0]], "symbols": "Se Cu In Se Se Cu In Se Se Cu In Se Se Cu In Se Se Cu In Se Se Cu In Se Se Cu In Se Se Cu In Se Se Cu In Se Se Cu In Se Se Cu In Se Se Cu In Se Se Cu In Se Se Cu In Se Se Cu In Se Se Cu In Se Se Cu In Se Se Cu In Se Se Cu In Se Se Cu In Se Se Cu In Se Se Cu In Se Se Cu In Se Se Cu In Se Se Cu In Se Se Cu In Se Se Cu In Se Se Cu In Se Se Cu In Se Se Cu In Se Se Cu In Se Se Cu In Se Se Cu In Se Te Te Zn Al Al Te Te Te Te Zn Al Al Te Te Te Te Zn Al Al Te Te Te Te Zn Al Al Te Te Te Te Zn Al Al Te Te Te Te Zn Al Al Te Te Te Te Zn Al Al Te Te Te Te Zn Al Al Te Te Te Te Zn Al Al Te Te Te Te Zn Al Al Te Te Te Te Zn Al Al Te Te Te Te Zn Al Al Te Te", "substrate_atoms": 132, "positions_from_the_learned_potential_A": [[-9.49, 4.08, 7.28], [-2.05, -3.61, 8.0], [-6.62, -0.17, 7.98], [-2.16, -5.76, 7.11], [-3.52, -2.35, 9.32], [-1.4, -6.56, 9.22], [-8.29, 3.27, 9.42], [-8.47, 0.69, 9.55], [-2.43, -5.93, 11.32], [-4.72, -6.69, 11.43], [-2.35, -3.31, 11.45], [-9.41, 4.27, 11.58], [-8.22, 0.94, 13.37], [-5.91, -3.34, 13.49], [-1.16, -6.69, 13.49], [-3.61, -2.61, 13.62], [-9.56, 4.08, 15.42], [-2.36, -3.34, 15.54], [-4.71, -6.69, 15.54], [-2.28, -5.75, 15.66], [-3.47, -2.41, 17.46], [-1.16, -6.69, 17.59], [-8.3, 3.34, 17.59], [-8.36, 0.74, 17.71], [-2.42, -5.95, 19.51], [-4.71, -6.69, 19.63], [-2.36, -3.34, 19.63], [-9.41, 4.28, 19.75], [-8.22, 0.94, 21.55], [-5.91, -3.34, 21.68], [-1.16, -6.69, 21.68], [-3.61, -2.61, 21.8], [-9.55, 4.08, 23.6], [-2.37, -3.27, 23.78], [-4.74, -6.72, 23.72], [-2.33, -5.7, 23.78], [-3.38, -2.34, 25.75], [-1.23, -6.57, 25.7], [-8.38, 3.4, 25.85], [-8.4, 0.77, 25.87], [-2.3, -6.1, 27.73], [-4.39, -6.9, 27.12], [-2.3, -3.58, 27.85], [-9.42, 4.24, 28.06], [-4.71, -9.3, 7.28], [-4.44, 3.07, 8.0], [-11.33, -6.86, 7.98], [-4.55, 0.93, 7.11], [-8.23, -9.04, 9.32], [-3.79, 0.13, 9.22], [-3.51, -10.11, 9.42], [-1.37, 0.69, 9.55], [-4.82, 0.76, 11.32], [-7.11, -0.01, 11.43], [-7.07, -10.0, 11.45], [-4.62, -9.11, 11.58], [-3.44, -12.44, 13.37], [-8.3, 3.34, 13.49], [-3.55, 0.0, 13.49], [-6.0, 4.08, 13.62], [-4.78, -9.3, 15.42], [-4.75, 3.34, 15.54], [-7.1, 0.0, 15.54], [-4.67, 0.94, 15.66], [-8.19, -9.1, 17.46], [-3.55, 0.0, 17.59], [-3.52, -10.03, 17.59], [-1.26, 0.74, 17.71], [-4.81, 0.74, 19.51], [-7.1, 0.0, 19.63], [-4.75, 3.34, 19.63], [-4.63, -9.1, 19.75], [-3.44, -12.44, 21.55], [-8.3, 3.34, 21.68], [-3.55, 0.0, 21.68], [-6.0, 4.08, 21.8], [-4.79, -9.32, 23.59], [-4.78, 3.35, 23.8], [-7.12, 0.02, 23.74], [-4.67, 0.92, 23.87], [-8.29, -8.98, 25.62], [-3.77, 0.1, 25.99], [-3.46, -10.02, 25.76], [-1.36, 0.75, 25.86], [-4.73, 0.66, 28.09], [-6.75, -0.15, 27.26], [-4.48, 2.97, 27.15], [-4.67, -9.14, 27.87], [-7.1, -2.61, 7.28], [-9.15, -3.61, 8.0], [-4.23, -6.86, 7.98], [-9.26, -5.76, 7.11], [-10.62, -2.35, 9.32], [-8.51, -6.56, 9.22], [-5.9, -3.42, 9.42], [-6.08, -6.0, 9.55], [-9.53, -5.93, 11.32], [-0.01, -0.01, 11.43], [-9.46, -3.31, 11.45], [-7.02, -2.42, 11.58], [-5.83, -5.75, 13.37], [-3.52, -10.03, 13.49], [-8.26, -6.69, 13.49], [-10.72, -2.61, 13.62], [-7.17, -2.61, 15.42], [-9.46, -3.34, 15.54], [0.0, 0.0, 15.54], [-9.38, -5.75, 15.66], [-10.58, -2.41, 17.46], [-8.26, -6.69, 17.59], [-5.91, -3.34, 17.59], [-5.97, -5.95, 17.71], [-9.52, -5.95, 19.51], [0.0, 0.0, 19.63], [-9.46, -3.34, 19.63], [-7.02, -2.41, 19.75], [-5.83, -5.75, 21.55], [-3.52, -10.03, 21.68], [-8.26, -6.69, 21.68], [-10.72, -2.61, 21.8], [-7.16, -2.58, 23.56], [-9.44, -3.36, 23.73], [-0.04, -0.01, 23.74], [-9.41, -5.77, 23.84], [-10.57, -2.32, 25.57], [-8.47, -6.51, 25.96], [-5.76, -3.32, 25.66], [-6.08, -5.92, 25.82], [-9.55, -6.04, 28.02], [-9.23, 6.45, 27.23], [-9.1, -3.72, 27.17], [-6.94, -2.46, 27.77], [-6.62, -8.47, 48.89], [-8.63, 4.07, 48.8], [-6.98, -7.02, 46.89], [-3.53, -0.74, 46.79], [-11.14, -7.14, 47.36], [-5.68, -1.81, 45.82], [-4.83, -5.95, 45.79], [-6.06, 2.55, 45.54], [-9.17, -6.93, 45.53], [-5.87, 0.3, 44.17], [-9.39, -4.7, 44.18], [-5.25, -3.88, 44.19], [-6.84, -8.48, 42.77], [-8.4, 4.09, 42.75], [-7.35, -4.16, 42.61], [-3.16, -3.56, 42.6], [-7.01, -6.37, 41.18], [-3.49, -1.36, 41.18], [-8.84, 6.17, 41.18], [-5.68, -1.79, 39.77], [-4.81, -5.95, 39.75], [-6.19, 2.53, 39.61], [-9.07, -6.9, 39.6], [-5.85, 0.32, 38.18], [-9.4, -4.71, 38.17], [-5.25, -3.86, 38.18], [-6.84, -8.48, 36.77], [-8.4, 4.09, 36.75], [-7.35, -4.16, 36.61], [-3.16, -3.56, 36.59], [-7.03, -6.38, 35.19], [-3.47, -1.35, 35.18], [-8.84, 6.17, 35.2], [-5.63, -1.89, 33.77], [-4.8, -5.79, 33.86], [-6.21, 2.51, 33.56], [-9.09, -6.97, 33.56], [-6.46, 0.15, 32.4], [-8.79, -4.59, 32.64], [-5.24, -3.87, 32.0], [-7.29, -4.58, 30.62], [-3.31, -2.81, 30.52], [-11.37, -5.13, 48.89], [-3.88, 0.72, 48.8], [-2.24, -10.36, 46.89], [-8.28, 2.61, 46.79], [-6.4, -10.49, 47.36], [-0.93, -5.16, 45.82], [-9.58, -2.61, 45.79], [-1.32, -0.79, 45.54], [-4.43, -10.28, 45.53], [-1.12, -3.04, 44.17], [-4.64, -8.04, 44.18], [-10.0, -0.54, 44.19], [-2.09, -11.83, 42.77], [-3.65, 0.74, 42.75], [-2.61, -7.51, 42.61], [-7.91, -0.21, 42.6], [-2.26, -9.71, 41.18], [-8.24, 1.98, 41.18], [-4.09, 2.82, 41.18], [-0.93, -5.14, 39.77], [-9.56, -2.6, 39.75], [-1.45, -0.82, 39.61], [-4.32, -10.25, 39.6], [-1.1, -3.02, 38.18], [-4.65, -8.05, 38.17], [-10.0, -0.52, 38.18], [-2.09, -11.83, 36.77], [-3.65, 0.74, 36.75], [-2.61, -7.51, 36.61], [-7.91, -0.21, 36.59], [-2.28, -9.74, 35.19], [-8.24, 2.0, 35.18], [-4.13, 2.81, 35.19], [-0.91, -5.22, 33.77], [-9.56, -2.49, 33.85], [-1.43, -0.79, 33.58], [-4.37, -10.31, 33.56], [-1.6, -3.14, 32.42], [-4.04, -7.92, 32.68], [-9.92, -0.52, 32.01], [-2.57, -7.8, 30.67], [-8.0, 0.02, 30.43]], "relaxed_positions_A": [[-9.49, 4.08, 7.28], [-2.05, -3.61, 8.0], [-6.62, -0.17, 7.98], [-2.16, -5.76, 7.11], [-3.52, -2.35, 9.32], [-1.4, -6.56, 9.22], [-8.29, 3.27, 9.42], [-8.47, 0.69, 9.55], [-2.43, -5.93, 11.32], [-4.72, -6.69, 11.43], [-2.35, -3.31, 11.45], [-9.41, 4.27, 11.58], [-8.22, 0.94, 13.37], [-5.91, -3.34, 13.49], [-1.16, -6.69, 13.49], [-3.61, -2.61, 13.62], [-9.56, 4.08, 15.42], [-2.36, -3.34, 15.54], [-4.71, -6.69, 15.54], [-2.28, -5.75, 15.66], [-3.47, -2.41, 17.46], [-1.16, -6.69, 17.59], [-8.3, 3.34, 17.59], [-8.36, 0.74, 17.71], [-2.42, -5.95, 19.51], [-4.71, -6.69, 19.63], [-2.36, -3.34, 19.63], [-9.41, 4.28, 19.75], [-8.22, 0.94, 21.55], [-5.91, -3.34, 21.68], [-1.16, -6.69, 21.68], [-3.61, -2.61, 21.8], [-9.55, 4.07, 23.61], [-2.37, -3.29, 23.76], [-4.73, -6.73, 23.71], [-2.32, -5.72, 23.8], [-3.39, -2.32, 25.72], [-1.22, -6.58, 25.73], [-8.36, 3.39, 25.84], [-8.39, 0.77, 25.87], [-2.3, -6.11, 27.75], [-4.39, -6.91, 27.14], [-2.26, -3.6, 27.73], [-9.42, 4.24, 28.06], [-4.71, -9.3, 7.28], [-4.44, 3.07, 8.0], [-11.33, -6.86, 7.98], [-4.55, 0.93, 7.11], [-8.23, -9.04, 9.32], [-3.79, 0.13, 9.22], [-3.51, -10.11, 9.42], [-1.37, 0.69, 9.55], [-4.82, 0.76, 11.32], [-7.11, -0.01, 11.43], [-7.07, -10.0, 11.45], [-4.62, -9.11, 11.58], [-3.44, -12.44, 13.37], [-8.3, 3.34, 13.49], [-3.55, 0.0, 13.49], [-6.0, 4.08, 13.62], [-4.78, -9.3, 15.42], [-4.75, 3.34, 15.54], [-7.1, 0.0, 15.54], [-4.67, 0.94, 15.66], [-8.19, -9.1, 17.46], [-3.55, 0.0, 17.59], [-3.52, -10.03, 17.59], [-1.26, 0.74, 17.71], [-4.81, 0.74, 19.51], [-7.1, 0.0, 19.63], [-4.75, 3.34, 19.63], [-4.63, -9.1, 19.75], [-3.44, -12.44, 21.55], [-8.3, 3.34, 21.68], [-3.55, 0.0, 21.68], [-6.0, 4.08, 21.8], [-4.79, -9.33, 23.6], [-4.78, 3.36, 23.78], [-7.11, 0.02, 23.72], [-4.67, 0.93, 23.88], [-8.27, -8.99, 25.63], [-3.75, 0.12, 26.0], [-3.45, -10.03, 25.75], [-1.35, 0.75, 25.86], [-4.74, 0.64, 28.11], [-6.75, -0.15, 27.27], [-4.48, 2.95, 27.17], [-4.67, -9.15, 27.88], [-7.1, -2.61, 7.28], [-9.15, -3.61, 8.0], [-4.23, -6.86, 7.98], [-9.26, -5.76, 7.11], [-10.62, -2.35, 9.32], [-8.51, -6.56, 9.22], [-5.9, -3.42, 9.42], [-6.08, -6.0, 9.55], [-9.53, -5.93, 11.32], [-0.01, -0.01, 11.43], [-9.46, -3.31, 11.45], [-7.02, -2.42, 11.58], [-5.83, -5.75, 13.37], [-3.52, -10.03, 13.49], [-8.26, -6.69, 13.49], [-10.72, -2.61, 13.62], [-7.17, -2.61, 15.42], [-9.46, -3.34, 15.54], [0.0, 0.0, 15.54], [-9.38, -5.75, 15.66], [-10.58, -2.41, 17.46], [-8.26, -6.69, 17.59], [-5.91, -3.34, 17.59], [-5.97, -5.95, 17.71], [-9.52, -5.95, 19.51], [0.0, 0.0, 19.63], [-9.46, -3.34, 19.63], [-7.02, -2.41, 19.75], [-5.83, -5.75, 21.55], [-3.52, -10.03, 21.68], [-8.26, -6.69, 21.68], [-10.72, -2.61, 21.8], [-7.16, -2.59, 23.56], [-9.44, -3.36, 23.72], [-0.04, -0.01, 23.73], [-9.41, -5.77, 23.86], [-10.56, -2.33, 25.58], [-8.45, -6.52, 25.98], [-5.77, -3.32, 25.65], [-6.06, -5.92, 25.82], [-9.54, -6.05, 28.04], [-9.22, 6.46, 27.24], [-9.11, -3.74, 27.16], [-6.95, -2.46, 27.77], [-6.63, -8.47, 48.9], [-8.63, 4.07, 48.81], [-6.99, -7.02, 46.9], [-3.54, -0.74, 46.8], [-11.15, -7.14, 47.38], [-5.69, -1.81, 45.84], [-4.84, -5.95, 45.8], [-6.07, 2.55, 45.55], [-9.18, -6.93, 45.54], [-5.87, 0.3, 44.19], [-9.39, -4.7, 44.19], [-5.25, -3.88, 44.2], [-6.84, -8.48, 42.78], [-8.41, 4.09, 42.76], [-7.36, -4.16, 42.63], [-3.17, -3.56, 42.61], [-7.02, -6.37, 41.19], [-3.5, -1.36, 41.19], [-8.84, 6.17, 41.2], [-5.68, -1.79, 39.78], [-4.82, -5.95, 39.76], [-6.2, 2.53, 39.63], [-9.07, -6.9, 39.61], [-5.85, 0.32, 38.19], [-9.41, -4.71, 38.19], [-5.26, -3.86, 38.19], [-6.84, -8.48, 36.78], [-8.41, 4.09, 36.76], [-7.36, -4.16, 36.62], [-3.17, -3.56, 36.61], [-7.03, -6.39, 35.19], [-3.48, -1.35, 35.17], [-8.85, 6.16, 35.2], [-5.65, -1.9, 33.81], [-4.82, -5.78, 33.86], [-6.2, 2.51, 33.56], [-9.1, -6.96, 33.56], [-6.45, 0.12, 32.4], [-8.78, -4.57, 32.62], [-5.23, -3.84, 31.99], [-7.28, -4.58, 30.62], [-3.32, -2.82, 30.51], [-11.37, -5.13, 48.9], [-3.88, 0.72, 48.81], [-2.24, -10.36, 46.9], [-8.29, 2.61, 46.8], [-6.4, -10.49, 47.38], [-0.94, -5.16, 45.84], [-9.58, -2.61, 45.8], [-1.32, -0.79, 45.55], [-4.43, -10.28, 45.54], [-1.13, -3.04, 44.19], [-4.65, -8.04, 44.19], [-10.0, -0.54, 44.2], [-2.1, -11.83, 42.78], [-3.66, 0.74, 42.76], [-2.61, -7.51, 42.63], [-7.91, -0.21, 42.61], [-2.27, -9.71, 41.19], [-8.24, 1.98, 41.19], [-4.09, 2.82, 41.2], [-0.94, -5.14, 39.78], [-9.57, -2.6, 39.76], [-1.45, -0.82, 39.63], [-4.33, -10.25, 39.61], [-1.11, -3.02, 38.19], [-4.66, -8.05, 38.19], [-10.0, -0.52, 38.19], [-2.1, -11.83, 36.78], [-3.66, 0.74, 36.76], [-2.61, -7.51, 36.62], [-7.91, -0.21, 36.61], [-2.29, -9.75, 35.18], [-8.24, 2.0, 35.17], [-4.13, 2.81, 35.19], [-0.91, -5.21, 33.79], [-9.58, -2.49, 33.84], [-1.43, -0.81, 33.58], [-4.38, -10.3, 33.57], [-1.62, -3.17, 32.38], [-4.01, -7.9, 32.69], [-9.93, -0.49, 32.0], [-2.58, -7.72, 30.67], [-8.0, 0.05, 30.43]], "largest_force_eV_per_A": 0.046}, "notes_on_the_results": {"warnings": ["r²SCAN all but closes CuInSe₂'s gap, so its edges are less sure.", "ZnAl₂Te₄'s bare levels, and so the dipole, are those of its partly filled plane, and may be far from a real surface's. So may the line-up, where the crystals hardly bond."]}, "run_times": ["structure search with the learned potential PET-MAD and D3 (216 atoms): 343 s on 16 vCPUs (Intel Xeon).", "r²SCAN+rVV10 potentials and edges of a bulk crystal in our DFT code, 2 runs (7 to 8 atoms): 10 to 11 s each on 16 vCPUs (AMD EPYC, Intel Xeon).", "HSE06 band edges of a bulk crystal in our DFT code, 2 runs (7 to 8 atoms): 9 to 13 s each on 16 vCPUs (AMD EPYC).", "r²SCAN+rVV10 relaxation of a slab in our DFT code, 3 runs (84 to 216 atoms): 117 to 923 s each on 16 vCPUs (AMD EPYC).", "r²SCAN+rVV10 single point of a slab in our DFT code, 3 runs (84 to 216 atoms): 49 to 464 s each on 16 vCPUs (AMD EPYC)."]}